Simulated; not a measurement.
{"formula": "Bi3NbO7", "space_group": "P-1", "property": "dielectric response", "method": {"name": "r²SCAN perturbation theory, at 0 K", "program": "dft", "known_error": "In our tests of r²SCAN on salts of Pb or Bi, without spin–orbit coupling, no electronic permittivity under 10 was compared with a measurement."}, "notes": ["The indices and the reflectance, at normal incidence, hold well below the gap and above the vibrations, and the polarisability is by Clausius and Mossotti's relation. A single permittivity is a mean over directions, and the single index and the reflectance follow from the mean electronic permittivity. The principal indices are listed lowest first, and the birefringence is their spread.", "Tensors have x along a and y in the plane of a and b, and a Born tensor is that of the atom at its site's listed position, with a row for each direction of the field. An element's sites are numbered in the structure's order.", "The listed frequencies are harmonic, at Γ and transverse, with each degenerate set given once, and a negative one is imaginary. Stability away from Γ wasn't calculated.", "The remaining notes are on the crystal's structure and ground state.", "With spin–orbit coupling a gap in r²SCAN is usually too narrow, so it needn't be nearer the real one than the gap without."], "values": {"static_permittivity": null, "electronic_permittivity": 6.11, "ionic_permittivity": null, "refractive_index": 2.47, "principal_refractive_indices": [2.446, 2.469, 2.503], "birefringence": 0.057, "reflectance_below_the_gap": 0.18, "electronic_polarisability_Å3_per_formula_unit": 24.7, "static_permittivity_tensor": null, "electronic_permittivity_tensor": [[6.14, -0.12, -0.08], [-0.12, 6.11, 0.01], [-0.08, 0.01, 6.1]], "born_charges_e": [{"site": "Bi1", "mean": 4.35, "tensor": [[4.23, -0.19, 0.07], [-0.6, 3.77, 0.24], [0, 0.22, 5.03]]}, {"site": "Bi2", "mean": 4.35, "tensor": [[4.04, -0.63, 0.14], [-0.92, 4.33, 0.42], [0.38, 0.43, 4.68]]}, {"site": "Bi3", "mean": 4.99, "tensor": [[4.99, 0.23, -0.55], [0.35, 5.13, -0.07], [-0.4, -0.01, 4.86]]}, {"site": "Nb1", "mean": 8.27, "tensor": [[8.83, -0.78, 0.09], [-0.18, 8.29, 0.45], [-0.19, 0.34, 7.7]]}, {"site": "Nb2", "mean": 8.38, "tensor": [[8.66, -0.42, 0.04], [0.25, 7.91, -0.24], [-0.32, -0.17, 8.59]]}, {"site": "O1", "mean": -3.44, "tensor": [[-2.15, 0.63, -0.18], [0.35, -2.65, -1.06], [-0.22, -1.0, -5.54]]}, {"site": "O2", "mean": -3.14, "tensor": [[-1.75, 1.04, -0.59], [0.53, -3.9, 0.99], [-0.41, 1.38, -3.78]]}, {"site": "O3", "mean": -3.16, "tensor": [[-1.89, 0.78, 0], [0.49, -4.99, -0.22], [0.13, -0.56, -2.6]]}, {"site": "O4", "mean": -3.35, "tensor": [[-5.27, 0.27, 1.13], [0.05, -1.92, -0.43], [1.59, -0.59, -2.85]]}, {"site": "O5", "mean": -3.24, "tensor": [[-5.3, -0.43, -0.5], [-0.51, -1.61, -0.43], [-0.82, -0.31, -2.82]]}, {"site": "O6", "mean": -2.87, "tensor": [[-3.02, -0.44, 0.37], [0.25, -3.0, -0.28], [0.41, -0.25, -2.58]]}, {"site": "O7", "mean": -2.81, "tensor": [[-2.63, -0.66, 0.04], [-0.03, -3.25, 0.75], [-0.41, 0.61, -2.55]]}], "infrared_active_frequencies_cm-1": [-79, 29, 43, 57, 67, 100, 107, 109, 117, 118, 135, 153, 189, 196, 216, 244, 258, 268, 283, 288, 301, 323, 328, 341, 368, 385, 422, 462, 485, 518, 521, 566, 588], "permittivity_that_each_adds": null, "other_optical_frequencies_cm-1": [58, 61, 74, 91, 94, 108, 131, 140, 148, 154, 173, 214, 228, 244, 254, 287, 302, 340, 344, 358, 371, 392, 422, 463, 532, 545, 550, 621, 749, 803], "highest_polar_longitudinal_frequency_cm-1": 708}, "structure": {"cell": {"a": 6.657, "b": 6.966, "c": 7.64, "alpha": 73.15, "beta": 88.9, "gamma": 75.6}, "sites": [["Bi", "2i", 0.2599, 0.4884, 0.3805], ["Bi", "2i", 0.2657, 0.5389, 0.8719], ["Bi", "2i", 0.4841, 0.0148, 0.7569], ["Nb", "1a", 0, 0, 0], ["Nb", "1b", 0, 0, 0.5], ["O", "2i", 0.0924, 0.9295, 0.7684], ["O", "2i", 0.1036, 0.6978, 0.1264], ["O", "2i", 0.0972, 0.697, 0.5278], ["O", "2i", 0.2752, 0.0392, 0.4337], ["O", "2i", 0.2753, 0.0501, 0.0331], ["O", "2i", 0.4736, 0.3819, 0.689], ["O", "2i", 0.4725, 0.3343, 0.1292]], "relaxed_in": "r²SCAN", "starting_structure": "a guess, made by putting other elements into another crystal's structure, and relaxing or resizing it with learned potentials"}, "ground_state": {"method": "r²SCAN", "program": "dft", "energy_above_hull_meV_per_atom": 0, "magnetic_order": "none"}, "notes_on_the_results": {"notes": ["The static permittivity is too unsure to count as a result. A vibration at Γ is imaginary, at 79i cm⁻¹, so in r²SCAN the crystal would distort, unless zero-point motion or heat holds it. The ions' response holds only at a minimum. Moving the atoms along the vibration at 79i cm⁻¹ would lower the space group to P1. From the electrons and the real vibrations alone, the static permittivity would be principal values of 52.8, 69.2 and 178, with a mean of 100. That leaves out a polar vibration that came out imaginary or at zero, so a real crystal's value may be far higher for a field along that vibration's dipole.", "The lowest optical vibration's kinetic energy is 65% Nb and 29% O, and the highest one's 100% O.", "By site, the lowest vibration's kinetic energy is 35% Nb2 and 29% Nb1.", "The structure's symmetry forbids piezoelectricity.", "The remaining notes are on the crystal's structure and ground state.", "Without spin–orbit coupling, a wide gap in r²SCAN of an oxide of Bi is typically within about 10% of the measured edge of absorption."]}, "run_times": {"this_property": ["r²SCAN DFPT Γ-point phonons, permittivity and Born charges with their ground state (22 atoms, 36 k-points, further k-points of its own for the field's response): 92 s on 16 vCPUs (AMD EPYC)."]}}